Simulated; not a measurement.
{"property": "segregation of a dopant, solute or vacancy to a planar fault", "host": "Al3Sc", "host_structure": "L1₂", "fault": "coherent twin boundary on (1 1 1)", "guest": "Co on a site of Al", "series": ["Guests on sites of Al at the coherent twin boundary on (1 1 1) in L1₂ Al3Sc"], "definition": "A segregation energy is that of the cell with the guest at a site, less that with it at the reference, 7.1 Å from the fault's middle. A negative one means that the fault binds the guest. The crystal is mirrored across the boundary.", "method": "r²SCAN, with plane waves and PAW, in a fixed periodic cell of 168 sites, in which the faults lie 16 Å apart and the guest 10.0 Å from its images. The learned potential PET-MAD, which knows no charge, relaxed 12 starts, with the guest or its neighbours pushed off each site. r²SCAN relaxed every atom, from each ideal site, keeping each start's symmetry. The plane waves faded out smoothly about a cutoff of 510 eV, with Gaussian smearing of 0.2 eV, and energies are taken to zero width. It was relaxed on 3×3×1 k-points, and its energy is on 7×7×2. The DFT code's search for lower electronic states ran on each final structure, on the coarser mesh, and included magnetic ones. PBEsol and RPBE repeated the main sites as single points on r²SCAN's structures, at 390 and 390 eV. The structures were scaled by 0.996 for PBEsol and 1.013 for RPBE, which brings the pure host to that functional's own volume. There is no spin–orbit coupling, and no vibration or temperature. Neighbours are listed out to 3.53 Å, or to 1.22 times the nearest one's distance if that is more.", "known_errors": "These segregation energies haven't been checked against measurements. Wider or longer cells, or denser k-meshes, moved the energies of ten substitutional solutes in nonmagnetic elemental metals by 0.005 eV (5%) on average, and at most by 0.02. Larger cells weren't tried in compounds. A search with three times the starts and no symmetry changed one of 13 cases drawn at random, none of them an interstitial, by over 0.01 eV. That was Ni in TiN, by 0.06, which can leave its site in several directions. A metal's expansion is an estimate, corrected by the finer mesh's stress and a guessed stiffness, and can differ by 0.05 Å from its relaxed structure's.", "doubts": ["Some of these results are doubtful; see the notes after them."], "segregation_energy_on_the_site_nearest_the_fault's_middle_eV": {"r2SCAN": -0.148, "PBEsol": -0.195, "RPBE": -0.171}, "agreement": "The methods agree on the sign. They span 0.047, or 27% of their mean size.", "sites": [{"height_ang": 0.0, "segregation_energy_eV": {"r2SCAN": -0.148, "PBEsol": -0.195, "RPBE": -0.171}, "r2SCAN": {"without_the_guest": {"neighbours_ang": "2 Al at 2.747, 4 Al at 2.855, 2 Sc at 2.891, 2 Sc at 2.914, 2 Al at 3.032", "bader_charge_e": -0.5}, "neighbours_ang": "2 Al at 2.679, 4 Al at 2.770, 2 Sc at 2.875, 2 Al at 2.884, 2 Sc at 2.911", "move_off_the_site_ang": 0.07, "moment_muB": 1.41, "segregation_on_the_coarser_mesh_eV": -0.163}}, {"height_ang": -2.34, "segregation_energy_eV": {"r2SCAN": 0.014, "PBEsol": 0.043, "RPBE": 0.036}, "r2SCAN": {"without_the_guest": {"neighbours_ang": "2 Al at 2.855, 2 Sc at 2.878, 2 Al at 2.885, 4 Al at 2.890, 2 Sc at 2.890", "bader_charge_e": -0.38}, "neighbours_ang": "2 Al at 2.741, 4 Al at 2.796, 2 Al at 2.804, 1 Sc at 2.862, 3 Sc at 2.912", "move_off_the_site_ang": 0.03, "bader_charge_e": -0.96, "moment_muB": 1.57, "segregation_on_the_coarser_mesh_eV": 0.011}}, {"height_ang": -4.7, "segregation_energy_eV": {"r2SCAN": 0.008}, "r2SCAN": {"without_the_guest": {"neighbours_ang": "4 Al at 2.887, 4 Al at 2.890, 3 Sc at 2.891, 1 Sc at 2.898", "bader_charge_e": -0.42}, "neighbours_ang": "4 Al at 2.776, 2 Al at 2.789, 2 Al at 2.796, 1 Sc at 2.904, 3 Sc at 2.911", "move_off_the_site_ang": 0.0, "bader_charge_e": -1.01, "moment_muB": 1.52, "segregation_on_the_coarser_mesh_eV": 0.009}}, {"height_ang": -7.06, "role": "the reference", "stands_at_eV": 0.0, "r2SCAN": {"without_the_guest": {"neighbours_ang": "3 Sc at 2.889, 8 Al at 2.890, 1 Sc at 2.896", "bader_charge_e": -0.42}, "neighbours_ang": "2 Al at 2.779, 6 Al at 2.788, 1 Sc at 2.892, 2 Sc at 2.911, 1 Sc at 2.916", "move_off_the_site_ang": 0.01, "bader_charge_e": -1.0, "moment_muB": 1.53}}], "change_in_the_fault's_energy_for_each_percent_of_those_sites_mJ_per_m2": {"about": "It's an estimate for dilute guests spread at random, with no segregation. One part sums the energies on the 3 atomic planes of Al nearest the fault, and is uncertain by about 0.4, from the reference alone. The other is from the fault's own stress, as each per cent changes the lattice by −0.077%, taken as alike along all axes.", "r2SCAN": -0.6, "its_parts": {"from_the_sites": -2.0, "from_the_lattice": 1.4}}, "relaxation_volume_at_the_reference_from_the_cell's_pressure_r2SCAN_ang3": -5.3, "clean_fault_r2SCAN": {"energy_mJ_per_m2": 72.7, "expansion_along_the_normal_ang": -0.05, "volume_for_each_site_ang3": 17.02}, "perfect_crystal_r2SCAN": {"space_group": "Pm-3m (221)", "unstrained_cell_to_which_the_indices_refer": {"a_ang": 4.087, "b_ang": 4.087, "c_ang": 4.087, "alpha": 90.0, "beta": 90.0, "gamma": 90.0}, "bulk_modulus_at_fixed_shape_and_sites_GPa": 94}, "structures_r2SCAN": {"about": "The atoms are those nearest the guest, in Å from it, with z along the fault's normal.", "cell_ang": [[8.669, -5.005, 0.0], [0.0, 10.01, 0.0], [0.0, 0.0, 32.951]], "at_a_height_of_0.0_ang": ["Co 0.000 0.000 0.000", "Al -1.367 2.305 0.000", "Al -2.679 0.031 0.000", "Al -1.388 -0.803 -2.259", "Al -1.388 -0.803 2.259", "Al 0.002 1.603 -2.259", "Al 0.002 1.603 2.259", "Sc 1.454 -0.839 -2.335", "Sc 1.454 -0.839 2.335", "Al 1.414 -2.513 0.000", "Al 2.883 0.032 0.000", "Sc -1.445 -2.527 0.000", "Sc 1.466 2.514 0.000", "Al -2.877 1.661 -2.342", "Al -2.877 1.661 2.342", "Al 0.004 -3.346 -2.340", "Al 0.004 -3.346 2.340", "Al 2.900 1.669 -2.340", "Al 2.900 1.669 2.340", "Al 0.087 -4.958 0.000", "Sc -4.295 2.480 0.000", "Sc -1.440 4.153 -2.304", "Sc -1.440 4.153 2.304", "Sc -4.317 -0.830 -2.304", "Sc -4.317 -0.830 2.304", "Sc -1.434 0.828 -4.680", "Sc -1.434 0.828 4.680", "Al 0.001 -1.675 -4.679", "Al 0.001 -1.675 4.679", "Al 1.451 0.837 -4.679"], "at_the_reference": ["Co 0.000 0.000 0.000", "Al 1.405 -0.791 -2.264", "Al 0.017 1.612 -2.264", "Al -0.011 -1.608 2.276", "Al -1.398 0.795 2.276", "Al -1.400 -2.412 0.016", "Al -2.789 -0.006 0.016", "Al 2.790 0.010 -0.003", "Al 1.403 2.411 -0.003", "Sc -1.448 -0.836 -2.359", "Sc 1.458 -2.520 0.005", "Sc -1.453 2.522 0.005", "Sc 1.454 0.839 2.384", "Al 0.005 -3.335 -2.346", "Al -2.886 1.672 -2.346", "Al 2.889 -1.669 2.359", "Al -0.001 3.336 2.359", "Al 2.902 1.675 -2.355", "Al -2.900 -1.675 2.368", "Al 0.008 -1.665 -4.696", "Al -1.438 0.839 -4.696", "Al -4.327 -0.829 -2.342", "Al -2.882 -3.333 -2.342", "Al 1.444 -0.837 4.703", "Al -0.003 1.669 4.703", "Al 2.887 -3.326 -2.351", "Al -1.437 4.163 -2.351", "Sc 1.446 0.835 -4.707", "Al 1.443 -4.157 2.364", "Sc 4.334 -0.826 -2.343"]}, "notes_on_the_results": {"doubts": ["In PBEsol the largest moments at the main sites are 0, 0 and 0 μB, unlike r²SCAN's, so its energies are of another magnetic state.", "In RPBE the largest moments at the main sites are 0.78, 0.51 and 0.89 μB, unlike r²SCAN's, so its energies are of another magnetic state."]}, "run_times": ["r²SCAN relaxation of the perfect crystal, in the DFT code (4 atoms): 14 s on 8 vCPUs (AMD EPYC).", "a search of a boundary's structures on the learned potential PET-MAD (56 atoms): 54 s on 16 vCPUs (AMD EPYC).", "r²SCAN relaxation of a fault, with single points of it and of the perfect crystal, in the DFT code (56 atoms): 358 s on 16 vCPUs (AMD EPYC).", "a search of a guest's sites and forms on the learned potential PET-MAD (168 atoms): 60 s on 16 vCPUs (AMD EPYC).", "r²SCAN runs of the wide cell without a guest, in the DFT code, 2 runs (168 atoms): 90 to 114 s each on 16 vCPUs (AMD EPYC, Intel Xeon 6975P-C).", "r²SCAN relaxation and single point of a guest at one site, in the DFT code, 4 runs (168 atoms): 891 to 3,235 s each on 32 vCPUs (AMD EPYC, AMD EPYC 9755, Intel Xeon).", "PBEsol search for the perfect crystal's volume, in the DFT code (4 atoms): 5 s on 8 vCPUs (AMD EPYC).", "PBEsol single points on r²SCAN's structures, in the DFT code (168 atoms): 39 s on one H100.", "PBEsol single points on r²SCAN's structures, in the DFT code, 2 runs (168 atoms): 589 to 1,709 s each on 16 vCPUs (Intel Xeon).", "RPBE search for the perfect crystal's volume, in the DFT code (4 atoms): 6 s on 8 vCPUs (AMD EPYC).", "RPBE single points on r²SCAN's structures, in the DFT code, 3 runs (168 atoms): 923 to 1,236 s each on 16 vCPUs (AMD EPYC 9755, Intel Xeon 6975P-C)."]}